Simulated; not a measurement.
{"film": "amorphous In–Zn oxide (In:Zn = 1:5)", "defect": "an oxygen vacancy", "series": "Oxygen vacancies in amorphous In–Zn oxide (In:Zn = 1:5), from site to site", "method": "Plane-wave PAW DFT in our DFT code, at the one k-point (¼, ¼, ¼) and at the film's own fixed lattice. r²SCAN found the structures, with the middle of a smooth cutoff at 330 eV in the searches and then at 540 eV. HSE06, DD-PBE0 and HISS are single points at those structures, at 510 eV. DD-PBE0 has 1/ε∞ = 0.253 of exact exchange, by the film's calculated ε∞, and HISS is a double range-separated hybrid. An even number of electrons was relaxed without spin, and then tested for a lower magnetic state in r²SCAN, but in the hybrids only at saddles with a narrow gap. \"HSE06, relaxed\" is no single point, but has each structure converged again in HSE06. At each charge DFT relaxed starting structures about the site, and for a full shell that stayed there a learned potential proposed more. The lowest form at the site was taken, which needn't be the lowest in the cell. Where hops were searched, it then settled, step by step, into any lower minimum that it reaches with its electrons kept, either over less than 0.2 eV or, if that minimum is no hop away, by a way no higher than its lowest hop. Values are for the settled form unless they say otherwise. A vacancy lies at that O site of the perfect film which is left over when all O are matched to those by the least movement, so it can move while trapped electrons stay on some of the same metals. An ionised one often settles at another site, and its main level then includes that move. Annealing, which wasn't done, would let an ionised one find lower sites and the glass close up further about it, and so raise its levels. A hop moves an O or H by over 1.5 Å to another site, or changes what an H is bonded to. It keeps any trapped electrons at every minimum and saddle on its way, and in r²SCAN has a barrier back of at least 0.15 eV. Its barrier is r²SCAN's highest saddle over the start, with no zero-point energy or correction for images. Where it has several, those within 0.1 eV of that one were tested too, and some lower ones, as where its prefactor is large. Its rate adds the waiting time over any of them that lengthens the wait by a quarter or more in some method. An untested one may still be the slowest. A rate is along that one way, and counts no time in any minimum but the start. A hop's end may fall further. A single hop may be undone, so these aren't the activation energies of diffusion. Climbing-image nudged elastic bands (NEBs) ran towards the likeliest neighbouring minima. A saddle was sought at each hump, and any that converged was relaxed down both sides, until saddles, or NEBs with no hump, joined the two ends, or a few rounds had run. The lowest hops found are given, with each sort of end in turn. Rates are from harmonic transition-state theory with quantum modes and no thermal expansion, times Skodje and Truhlar's tunnelling factor for a parabolic barrier. A prefactor is one saddle's rate divided by exp(−barrier/kT), so it includes the zero-point energy, which the barrier leaves out. Every method's rate has r²SCAN's prefactor, in which any other mode within 15 cm⁻¹ of zero counts as 15. The modes are the whole cell's, at the lower cutoff. Structures and charges are r²SCAN's. In, Ga and Zn count as bonded to O within 2.65, 2.35 and 2.5 Å, and to H within 2.45, 2.2 and 2.25. A bond to O is broken or made if it passes that by 0.15 Å on both sides. Coordinates are in Å from the O, the vacant site, the H or the middle of two H.", "film's_making": "The film is modelled by 6 cubic, periodic and stoichiometric cells of 150 atoms, with no surface and no hydrogen of their own. A learned potential cooled each from a melt, at 30 K/ps from 1,900 to 700 K, at no pressure. Most compositions were cooled more slowly, but those like this one then tend to crystallise. 2 more of this film's cells were dropped for beginning to crystallise. r²SCAN relaxed the cells to zero pressure, though a cube keeps a shear stress of about 1 GPa, and aged them: it put a vacancy (neutral, and +2) or a proton at each O, or a hydride beside each metal atom, relaxed, undid that and relaxed again, and kept any form that was over 0.04 eV lower with no O–O or metal–metal bond. A wider search can still find lower ones. A sputtered or ALD film isn't made so, and its structure may differ.", "known_errors": "At 34 sites r²SCAN's search was repeated with twice the effort and another seed. Of their 50 lowest barriers, 37 stayed within 0.05 eV. The rest moved by a median of 24%, and three several-fold, mostly as the defect began in another form. At the full cutoff and with opposite finite differences, 12 hops' r²SCAN prefactors moved by 0.08 of a decade (root mean square; 20%), but the harmonic approximation itself wasn't tested. Converged again in cells eight times as large, in r²SCAN at the lower cutoff, 61 barriers moved by 0.10 eV (root mean square; 12% of their mean), and most where the defect rearranges the film widely. Nine more had saddles whose filled level lay over r²SCAN's conduction edge or within 0.3 eV of it, and at least four of those ionised. Even with their electrons kept at the defect, the nine fell by 25% on average (17% in HSE06 at those structures), and two by over 75%. At the same structures, 31 r²SCAN barriers differed in VASP by 0.05 eV (root mean square; 6%). Against the RPA at the same structures, 36 barriers of defects with H were on average 12% lower in r²SCAN, and 7 to 8% in HSE06 and DD-PBE0, while HISS's scattered by 12%. For 24 of bare vacancies, the root mean square difference was 5% in HSE06 and DD-PBE0, 10% in r²SCAN and 14% in HISS. ", "lab_check": "We found no measured barrier or rate that is known to be this defect's, so these values are unchecked. Models of films' anneals and transistors' drift that were built on like calculations have missed their tests against measurements.", "cell": {"atoms": "In12 Zn60 O78", "side_Å": 12.29, "film's_density_g/cm³": 5.92}, "site": "cell 4, site 115 (Zn4), an O that was chosen at random, apart from its cell's others", "charges": [{"charge": "+2", "start": {"vacant_O_site_in_the_perfect_film,_which_isn't_the_chosen_one": {"its_metals_(and_how_many_O_each_has)": "Zn at 1.88 Å (4 O), Zn at 2.01 Å (4 O), Zn at 2.06 Å (4 O), Zn at 2.09 Å (4 O)", "Bader_charge_e": -1.28, "electron's_potential_energy_over_the_mean_at_O_eV": 0.6}}, "search": "32 relaxations at neighbouring places, 55 NEBs and 76 saddles, after pooling with another search in this cell", "hops": [{"hop": "the vacancy moves", "saddles_on_the_way": 2, "film's_change": {"furthest_move": "O by 2.15 Å", "move_over_0.5_Å": "7 O and 3 Zn", "bonds_broken": "2 In–O and 7 Zn–O", "bonds_made": "8 Zn–O"}, "saddle": {"its_unstable_mode_moves_most": "O", "moving_O's_metals": "Zn at 1.91 Å (4 O), Zn at 1.96 Å (4 O), In at 2.10 Å (5 O)", "atoms_within_3.5_Å_of_the_moving_O_xyz": "O 0.00 0.00 0.00; Zn -1.64 0.04 0.97; Zn 0.12 -0.20 -1.94; In 1.82 0.04 1.03; Zn -0.03 -2.61 0.11; Zn -1.42 2.26 -0.60; O -2.66 0.53 -0.68; O -0.58 -2.06 -1.86; O 1.41 -2.04 1.47; O 0.89 0.85 2.74; O 0.08 3.02 0.58; O 1.73 0.65 -2.54; Zn -2.42 -0.74 -2.08; O 3.38 -0.81 -0.29", "imaginary_wavenumber_cm⁻¹": 100}, "end": {"metals_about_the_emptied_site": "InZn3"}, "end_over_the_start_eV": {"r²SCAN": 0.93, "HSE06": 0.92, "DD-PBE0": 0.92, "HISS": 0.97, "HSE06, relaxed": 0.92}, "barrier_eV": {"r²SCAN": 1.19, "HSE06": 1.2, "DD-PBE0": 1.2, "HISS": 1.3, "HSE06, relaxed": 1.2}, "barrier's_range_across_methods": {"eV": 0.11, "percent_of_their_mean": 9}, "repeats": [{"method": "r²SCAN in VASP 6.6.1, with its usual PAW potentials (In_d, Ga_d, Zn, O and H), at 600 eV and at the same k-point and structures. Where a filled level lies within 0.5 eV of the conduction edge, the lower of a singlet and a triplet is taken. A charged cell's PBEsol start warns of BRMIX, as it begins from neutral atoms.", "barrier_eV": 1.18}], "zero-point_change_eV": -0.02, "rates": {"100 °C": {"prefactor_THz": 5.3, "log10_of_the_rate_per_second": {"r²SCAN": -3.3, "HSE06": -3.4, "DD-PBE0": -3.5, "HISS": -4.8, "HSE06, relaxed": -3.4}, "range_in_decades": 1.5}, "250 °C": {"prefactor_THz": 4.9, "log10_of_the_rate_per_second": {"r²SCAN": 1.2, "HSE06": 1.2, "DD-PBE0": 1.1, "HISS": 0.2, "HSE06, relaxed": 1.2}, "range_in_decades": 1.0}, "400 °C": {"prefactor_THz": 4.7, "log10_of_the_rate_per_second": {"r²SCAN": 3.8, "HSE06": 3.7, "DD-PBE0": 3.7, "HISS": 3.0, "HSE06, relaxed": 3.7}, "range_in_decades": 0.8}}}, {"hop": "the vacancy moves", "saddles_on_the_way": 9, "at_the_highest": "a rearrangement on the way", "film's_change": {"furthest_move": "O by 2.99 Å", "move_over_0.5_Å": "9 O and 4 Zn", "bonds_broken": "14 Zn–O", "bonds_made": "12 Zn–O"}, "saddle": {"its_unstable_mode_moves_most": "O", "moving_O's_metals": "Zn at 1.87 Å (4 O), Zn at 1.93 Å (4 O), Zn at 2.04 Å (4 O)", "atoms_within_3.5_Å_of_the_moving_O_xyz": "O 0.00 0.00 0.00; Zn 0.74 -0.93 1.44; Zn 0.94 1.52 -0.73; Zn -1.62 0.92 -0.83; O -0.30 0.93 -2.34; Zn 1.95 -1.11 -1.55; O 0.68 2.59 0.97; O 2.30 -1.71 0.20; Zn -0.93 2.00 1.89; O -1.30 -2.38 -1.18; O -1.98 2.40 0.28; O -0.50 -2.18 2.37; In -0.90 -1.14 -2.93; O 2.12 0.01 2.50; Zn -0.84 -3.17 0.54", "imaginary_wavenumber_cm⁻¹": 78}, "end": {"metals_about_the_emptied_site": "Zn5"}, "end_over_the_start_eV": {"r²SCAN": 0.79, "HSE06": 0.91, "DD-PBE0": 0.91, "HISS": 1.05, "HSE06, relaxed": 0.91}, "barrier_eV": {"r²SCAN": 1.19, "HSE06": 1.3, "DD-PBE0": 1.3, "HISS": 1.39, "HSE06, relaxed": 1.3}, "barrier's_range_across_methods": {"eV": 0.2, "percent_of_their_mean": 15}, "zero-point_change_eV": -0.03, "other_saddles_that_slow_it": [{"over_r²SCAN's_highest_eV": {"r²SCAN": -0.07, "HSE06": -0.09, "DD-PBE0": -0.09, "HISS": -0.1}, "imaginary_wavenumber_cm⁻¹": 36, "zero-point_change_eV": -0.02, "prefactor_THz": {"100 °C": 22.0, "250 °C": 22.0, "400 °C": 22.0}}], "rates": {"100 °C": {"prefactor_THz": 35.0, "log10_of_the_rate_per_second": {"r²SCAN": -2.6, "HSE06": -4.0, "DD-PBE0": -4.0, "HISS": -5.2, "HSE06, relaxed": -4.0}, "range_in_decades": 2.6}, "250 °C": {"prefactor_THz": 35.0, "log10_of_the_rate_per_second": {"r²SCAN": 1.9, "HSE06": 1.0, "DD-PBE0": 1.0, "HISS": 0.1, "HSE06, relaxed": 1.0}, "range_in_decades": 1.8}, "400 °C": {"prefactor_THz": 35.0, "log10_of_the_rate_per_second": {"r²SCAN": 4.5, "HSE06": 3.7, "DD-PBE0": 3.7, "HISS": 3.0, "HSE06, relaxed": 3.7}, "range_in_decades": 1.4}}, "notes": ["Its rates count the other saddle given too, while the barrier and the prefactor beside them are those of r²SCAN's highest alone. A height over it is from single points at both saddles, as the search left them, with spin tested only at a narrow gap. Relaxed HSE06 takes HSE06's."]}, {"hop": "the vacancy moves", "saddles_on_the_way": 2, "at_the_highest": "a rearrangement on the way", "film's_change": {"furthest_move": "O by 2.25 Å", "move_over_0.5_Å": "6 O and 4 Zn", "bonds_broken": "1 In–O and 6 Zn–O", "bonds_made": "2 In–O and 6 Zn–O"}, "saddle": {"its_unstable_mode_moves_most": "O", "moving_O's_metals": "Zn at 1.90 Å (4 O), Zn at 1.96 Å (4 O), In at 2.15 Å (5 O)", "atoms_within_3.5_Å_of_the_moving_O_xyz": "O 0.00 0.00 0.00; Zn 0.51 1.62 -0.84; Zn -0.09 -1.76 0.86; In -1.07 0.97 1.59; Zn 2.36 -0.39 1.44; Zn -2.64 0.09 -0.93; O 0.26 2.61 1.00; O -1.39 -1.15 2.21; O -2.41 1.64 0.06; O 1.73 -2.28 1.13; O -0.38 -1.32 -2.90; O -1.49 -2.87 -0.01; O 1.52 0.75 2.77; O -0.75 2.07 -2.50; Zn -1.43 -2.54 -1.84", "imaginary_wavenumber_cm⁻¹": 124}, "end": {"metals_about_the_emptied_site": "Zn3"}, "end_over_the_start_eV": {"r²SCAN": 1.1, "HSE06": 1.16, "DD-PBE0": 1.16, "HISS": 1.2, "HSE06, relaxed": 1.16}, "barrier_eV": {"r²SCAN": 1.31, "HSE06": 1.37, "DD-PBE0": 1.37, "HISS": 1.39, "HSE06, relaxed": 1.37}, "barrier's_range_across_methods": {"eV": 0.08, "percent_of_their_mean": 6}, "zero-point_change_eV": 0.02, "rates": {"100 °C": {"prefactor_THz": 1.4, "log10_of_the_rate_per_second": {"r²SCAN": -5.5, "HSE06": -6.4, "DD-PBE0": -6.3, "HISS": -6.6, "HSE06, relaxed": -6.4}, "range_in_decades": 1.1}, "250 °C": {"prefactor_THz": 1.6, "log10_of_the_rate_per_second": {"r²SCAN": -0.4, "HSE06": -1.0, "DD-PBE0": -1.0, "HISS": -1.2, "HSE06, relaxed": -1.0}, "range_in_decades": 0.8}, "400 °C": {"prefactor_THz": 1.6, "log10_of_the_rate_per_second": {"r²SCAN": 2.4, "HSE06": 1.9, "DD-PBE0": 2.0, "HISS": 1.8, "HSE06, relaxed": 1.9}, "range_in_decades": 0.6}}}, {"hop": "the vacancy moves", "saddles_on_the_way": 3, "at_the_highest": "a rearrangement on the way", "film's_change": {"furthest_move": "O by 1.85 Å", "move_over_0.5_Å": "8 O, 2 Zn and 1 In", "bonds_broken": "2 In–O and 6 Zn–O", "bonds_made": "1 In–O and 7 Zn–O"}, "saddle": {"its_unstable_mode_moves_most": "O", "moving_O's_metals": "Zn at 1.84 Å (4 O), Zn at 1.89 Å (4 O), Zn at 1.90 Å (4 O)", "atoms_within_3.5_Å_of_the_moving_O_xyz": "O 0.00 0.00 0.00; Zn -0.64 -1.08 1.35; Zn -0.18 1.88 -0.01; Zn 0.99 -0.88 -1.36; Zn 2.30 0.13 1.60; O 1.25 -1.33 2.24; O 0.35 2.32 -1.79; O -0.45 -1.45 -2.63; O 1.28 -2.76 -0.69; O -1.92 2.37 0.78; Zn 2.17 1.79 -1.58; O -1.51 -0.15 2.89; O 2.69 -0.09 -1.87; In -2.37 -0.75 -2.18; O 3.20 1.26 0.38; O -1.75 -2.67 1.41", "imaginary_wavenumber_cm⁻¹": 125}, "end": {"metals_about_the_emptied_site": "In2Zn2"}, "end_over_the_start_eV": {"r²SCAN": 0.99, "HSE06": 1.09, "DD-PBE0": 1.1, "HISS": 1.31, "HSE06, relaxed": 0.99}, "barrier_eV": {"r²SCAN": 1.4, "HSE06": 1.49, "DD-PBE0": 1.49, "HISS": 1.61, "HSE06, relaxed": 1.48}, "barrier's_range_across_methods": {"eV": 0.2, "percent_of_their_mean": 14}, "zero-point_change_eV": -0.02, "other_saddles_that_slow_it": [{"over_r²SCAN's_highest_eV": {"r²SCAN": -0.03, "HSE06": -0.05, "DD-PBE0": -0.05, "HISS": -0.05}, "imaginary_wavenumber_cm⁻¹": 112, "zero-point_change_eV": -0.02, "prefactor_THz": {"100 °C": 17.0, "250 °C": 17.0, "400 °C": 17.0}}], "rates": {"100 °C": {"prefactor_THz": 14.0, "log10_of_the_rate_per_second": {"r²SCAN": -5.9, "HSE06": -7.0, "DD-PBE0": -7.1, "HISS": -8.6, "HSE06, relaxed": -6.9}, "range_in_decades": 2.7}, "250 °C": {"prefactor_THz": 13.0, "log10_of_the_rate_per_second": {"r²SCAN": -0.5, "HSE06": -1.3, "DD-PBE0": -1.4, "HISS": -2.5, "HSE06, relaxed": -1.2}, "range_in_decades": 1.9}, "400 °C": {"prefactor_THz": 13.0, "log10_of_the_rate_per_second": {"r²SCAN": 2.4, "HSE06": 1.8, "DD-PBE0": 1.8, "HISS": 1.0, "HSE06, relaxed": 1.9}, "range_in_decades": 1.5}}, "notes": ["Its rates count the other saddle given too, while the barrier and the prefactor beside them are those of r²SCAN's highest alone. A height over it is from single points at both saddles, as the search left them, with spin tested only at a narrow gap. Relaxed HSE06 takes HSE06's."]}, {"hop": "the vacancy moves", "saddles_on_the_way": 1, "film's_change": {"furthest_move": "O by 2.60 Å", "move_over_0.5_Å": "2 O and 1 Zn", "bonds_broken": "2 In–O and 2 Zn–O", "bonds_made": "1 In–O and 4 Zn–O"}, "saddle": {"its_unstable_mode_moves_most": "O", "moving_O's_metals": "Zn at 1.82 Å (4 O), Zn at 1.85 Å (4 O), Zn at 1.89 Å (4 O)", "atoms_within_3.5_Å_of_the_moving_O_xyz": "O 0.00 0.00 0.00; Zn -0.78 -0.96 1.34; Zn -0.36 1.82 -0.04; Zn 0.80 -1.14 -1.27; O -0.10 -2.52 0.10; O 1.09 2.37 1.20; O 0.16 2.27 -1.83; O 2.38 -0.26 -2.02; O -1.29 0.65 2.82; O -2.22 2.20 0.58; Zn -1.35 -2.80 -1.25; Zn 1.89 1.60 -2.41; O 1.69 -0.05 3.06", "imaginary_wavenumber_cm⁻¹": 105}, "end": {"metals_about_the_emptied_site": "InZn3"}, "end_over_the_start_eV": {"r²SCAN": 1.47, "HSE06": 1.54, "DD-PBE0": 1.54, "HISS": 1.66, "HSE06, relaxed": 1.51}, "barrier_eV": {"r²SCAN": 2.0, "HSE06": 2.07, "DD-PBE0": 2.08, "HISS": 2.16, "HSE06, relaxed": 2.06}, "barrier's_range_across_methods": {"eV": 0.16, "percent_of_their_mean": 8}, "zero-point_change_eV": 0.01, "rates": {"100 °C": {"prefactor_THz": 1.4, "log10_of_the_rate_per_second": {"r²SCAN": -14.9, "HSE06": -15.8, "DD-PBE0": -15.9, "HISS": -17.0, "HSE06, relaxed": -15.7}, "range_in_decades": 2.1}, "250 °C": {"prefactor_THz": 1.5, "log10_of_the_rate_per_second": {"r²SCAN": -7.1, "HSE06": -7.8, "DD-PBE0": -7.8, "HISS": -8.6, "HSE06, relaxed": -7.7}, "range_in_decades": 1.5}, "400 °C": {"prefactor_THz": 1.6, "log10_of_the_rate_per_second": {"r²SCAN": -2.8, "HSE06": -3.3, "DD-PBE0": -3.3, "HISS": -4.0, "HSE06, relaxed": -3.3}, "range_in_decades": 1.2}}}]}, {"charge": "0", "start": {"vacant_O_site_in_the_perfect_film": {"its_metals_(and_how_many_O_each_has)": "Zn at 1.95 Å (4 O), Zn at 1.96 Å (4 O), Zn at 1.96 Å (4 O), Zn at 2.01 Å (4 O)", "Bader_charge_e": -1.27, "electron's_potential_energy_over_the_mean_at_O_eV": -0.16}, "trapped_electrons": {"of_the_highest_filled_level": "Zn with 3 O has 13% (and gains 0.46 e), Zn with 3 O has 12% (and gains 0.42 e), Zn with 3 O has 9% (and gains 0.25 e)", "closest_of_those_metals": "Zn–Zn at 2.61 Å, against 3.14 in the perfect film"}}, "search": "13 relaxations at neighbouring places, 17 NEBs and 19 saddles", "ionising": "It can give electrons to the conduction band. In r²SCAN the lowest such way found has its top 0.38 eV over the start. That is only an upper bound, and has no rate, since the band lies well over its true edge at this k-point.", "hops": "None with a converged saddle and its electrons trapped all the way was found within about 3.5 eV, which doesn't show that there is none."}], "note_on_the_runs": "A run of rough relaxations has up to four, with the time of all and the steps of the longest.", "run_times": ["rough r²SCAN relaxations of a search, in our DFT code, 18 runs (149 atoms): 96 to 752 s each on 4 vCPUs (AMD EPYC, Intel Xeon).", "rough r²SCAN bands, with their saddles and descents, in our DFT code, 29 runs (149 atoms): 151 to 3,661 s each on 8 vCPUs (AMD EPYC, Intel Xeon).", "rough r²SCAN bands, with their saddles and descents, in our DFT code, 43 runs (149 atoms): 125 to 4,623 s each on 4 vCPUs (AMD EPYC, Intel Xeon).", "a rough r²SCAN saddle and its descents, in our DFT code, 15 runs (149 atoms): 148 to 879 s each on 4 vCPUs (AMD EPYC, AMD EPYC 9755, Intel Xeon).", "r²SCAN saddle search and single point, in our DFT code, 6 runs (149 atoms): 235 to 1,263 s each on 8 vCPUs (AMD EPYC 9755, Intel Xeon).", "single points in HSE06, DD-PBE0, HISS, with the search for lower states, in our DFT code, 10 runs (149 atoms): 34 to 68 s each on one H100.", "HSE06 saddle search and single point, in our DFT code, 5 runs (149 atoms): 22 to 39 s each on one H100.", "r²SCAN relaxation and single point, in our DFT code, 5 runs (149 atoms): 153 to 336 s each on 8 vCPUs (AMD EPYC 9755, Intel Xeon).", "HSE06 relaxation and single point, in our DFT code, 5 runs (149 atoms): 19 to 31 s each on one H100.", "the whole cell's rough r²SCAN force constants, by finite differences, in our DFT code, 11 runs (149 atoms): 131 to 187 s each on one H100.", "single points in r²SCAN, HSE06, DD-PBE0, HISS, with the search for lower states, in our DFT code, 7 runs (149 atoms): 37 to 52 s each on one H100."]}